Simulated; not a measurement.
{"formula": "Ce6CdSi2S14", "space_group": "P3", "property": "magnetic ground state among collinear orders", "method": {"name": "r²SCAN", "program": "dft", "known_error": "On compounds of Ce, Yb and the actinides in our tests, it told rightly whether a magnet has a net moment or is an antiferromagnet in 29 of 41, and gave moments to 30 of 43 that have no magnetic order. Its competing phases and elements may have used any of our builds. Put on one zero, their energies agreed within 0.13 meV per atom in nine of ten, but about one magnetic run in fifty ended in another state."}, "notes": ["The moments are spins alone, and a site's is that within a sphere whose radius is about 0.4 of its atom's shortest bond.", "A label such as Ce1 counts that element's sites, in the structure's order.", "r²SCAN leaves the 4f electron of trivalent Ce at the Fermi level, which can make an insulator a metal. A partly filled 4f shell has several states in r²SCAN, and a calculation can end in one that is up to 0.1 eV per atom above the lowest.", "The moment on Ce is the spin alone, without the orbital moment, which opposes the spin and is usually larger."], "caution": "Some of these results are doubtful; see the notes after them.", "structure": {"cell": {"a": 10.311, "c": 5.761}, "sites": [["Ce", "3d", 0.1238, 0.3578, 0], ["Ce", "3d", 0.3579, 0.2335, 0.4945], ["Cd", "1a", 0, 0, 0.7583], ["Si", "1b", "1/3", "2/3", 0.4137], ["Si", "1c", "2/3", "1/3", 0.9063], ["S", "1b", "1/3", "2/3", 0.778], ["S", "1c", "2/3", "1/3", 0.2712], ["S", "3d", 0.0878, 0.2537, 0.5188], ["S", "3d", 0.1153, 0.5905, 0.272], ["S", "3d", 0.2527, 0.1675, 0.0067], ["S", "3d", 0.5248, 0.115, 0.7662]], "relaxed_in": "r²SCAN", "starting_structure": "a guess, made by putting other elements into another crystal's structure, and relaxing or resizing it with learned potentials"}, "values": {"magnetic_order": "ferromagnetic", "kind_of_order_is_decided_in_this_method": false, "net_moment_μB_per_formula_unit": 6.0, "magnetisation_T": 0.13, "site_moments_μB": {"Ce1": 0.99, "Ce2": 0.99}, "list_of_orders": [{"order": "parallel spins", "energy_meV_per_magnetic_atom": 0}, {"order": "spins opposed in 1/3 of the Ce1–Ce2 pairs at 4.32 Å, 2/3 of the Ce2–Ce2 pairs at 4.87 Å, 1/3 of the Ce1–Ce2 pairs at 5.55 Å, 1/3 at 5.58 Å and 2/3 of the Ce2–Ce2 pairs at 5.62 Å", "energy_meV_per_magnetic_atom": 0.2}, {"order": "spins opposed in 1/3 of the Ce1–Ce2 pairs at 4.32 Å, none of the Ce2–Ce2 pairs at 4.87 Å, 1/3 of the Ce1–Ce2 pairs at 5.55 Å, 1/3 at 5.58 Å and none of the Ce2–Ce2 pairs at 5.62 Å", "energy_meV_per_magnetic_atom": 0.2}]}, "ground_state": {"method": "r²SCAN", "program": "dft", "energy_above_hull_meV_per_atom": 0}, "notes_on_the_results": {"notes": ["By their coarse meshes of k-points, the list's energies can be several meV off.", "The lowest orders that were compared lie within 1 meV per magnetic atom of each other, so in this method the crystal would order only below about 10 K, if at all, unless other pairs of spins couple more strongly.", "The magnetic order is undecided, since the lowest states are too close to rank with confidence. One of them has a net moment of 4.0 μB per formula unit, and the values are for another. The pairs that S bridges at over 140° are Ce–S–Ce at 5.62 Å (152 to 153°) and 5.76 Å (144°).", "This is the lowest state found from 17 collinear starts. The list's distances and energies, per Ce, are from rougher runs with fewer k-points, on the structure relaxed from parallel spins. With the full k-points, and relaxed only where that promised a gain, the best other state lies 0.4 meV per Ce higher. In the rougher runs, an opposed order at +0.9 meV per Ce has a gap in r²SCAN that is 0.09 eV wider than parallel spins'. The list leaves out further states, from +0.2 up.", "Beside the open 4f shell of trivalent Ce, the gap in r²SCAN usually opens at the 4f levels, and one of this size was typically a third of HSE06's in our tests."]}}